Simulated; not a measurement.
{"series": "Adsorption of chlorinating gases on bare bixbyite Y₂O₃(111)", "what_changes": "the gas", "about": "These values are gathered from the members' own records, and the series may have further members that aren't given here. A pair of members is compared in the methods that have both. The methods disagree on it if two put it in opposite orders, each by more than any stated margin, and it's otherwise too close to tell if one is within that margin. Signs are counted likewise. A percentage is null where the mean size is within the margin. Agreement between methods doesn't show that they're right.", "quantities": [{"quantity": "adsorption energy, in eV", "methods_and_checks": ["Plane-wave PAW DFT, with one adsorbate in a periodic slab's cell. A learned potential proposed the poses, r²SCAN+rVV10 relaxed the best, and the other functionals took its lowest structure, which they relaxed again on metals and left as it was elsewhere, so another form may be lower in them. Each value is for the lowest structure found in which the adsorbate stays whole, counted from the clean slab and the free adsorbate, and is negative for binding. A member that reacted in every start, or in effect in its lowest structure, is missing. Reactions weren't searched for and no barrier was calculated, so a member with no remark on a lower product may be only metastable too. Members can also differ in their cell, as each one's coverage shows, and unlike surfaces in their slab's thickness and in how fully they're ended."], "members": [{"member": "HCl", "note": "0.5 per nm²; Cl bonded to the surface's Y at 3.26 Å; the search also met a lower product of a reaction, at -3.52 eV in r²SCAN+rVV10; its class is unchecked against measurements", "r²SCAN+rVV10": -0.44, "rev-vdW-DF2": -0.37, "RPBE-D3": -0.3, "HSE06-D3": -0.44, "ωB97M-V": -0.44}, {"member": "BCl3", "note": "0.5 per nm²; Cl bonded to the surface's Y at 2.76 Å; the search also met a lower product of a reaction, at -4.29 eV in r²SCAN+rVV10; its class is unchecked against measurements", "r²SCAN+rVV10": -3.46, "rev-vdW-DF2": -3.13, "RPBE-D3": -2.95, "HSE06-D3": -3.68, "ωB97M-V": -3.55}], "agreement": {"margin": 0.05, "all methods": {"on_each_member's_sign": {"agree": 2, "disagree": 0}, "on_each_pair's_order": {"agree": 1, "disagree": 0}}, "rev-vdW-DF2 against r²SCAN+rVV10": {"on_each_member's_sign": {"agree": 2, "disagree": 0}, "on_each_pair's_order": {"agree": 1, "disagree": 0}, "mean_difference": 0.2, "mean_absolute_difference_as_percent_of_the_mean_size": 10.3, "mean_absolute_difference_in_changes_between_members_as_percent_of_their_mean_size": 8.6}, "RPBE-D3 against r²SCAN+rVV10": {"on_each_member's_sign": {"agree": 2, "disagree": 0}, "on_each_pair's_order": {"agree": 1, "disagree": 0}, "mean_difference": 0.325, "mean_absolute_difference_as_percent_of_the_mean_size": 16.7, "mean_absolute_difference_in_changes_between_members_as_percent_of_their_mean_size": 12.3}, "HSE06-D3 against r²SCAN+rVV10": {"on_each_member's_sign": {"agree": 2, "disagree": 0}, "on_each_pair's_order": {"agree": 1, "disagree": 0}, "mean_difference": -0.11, "mean_absolute_difference_as_percent_of_the_mean_size": 5.6, "mean_absolute_difference_in_changes_between_members_as_percent_of_their_mean_size": 7.3}, "ωB97M-V against r²SCAN+rVV10": {"on_each_member's_sign": {"agree": 2, "disagree": 0}, "on_each_pair's_order": {"agree": 1, "disagree": 0}, "mean_difference": -0.045, "mean_absolute_difference_as_percent_of_the_mean_size": 2.3, "mean_absolute_difference_in_changes_between_members_as_percent_of_their_mean_size": 3.0}}}]}